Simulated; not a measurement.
{"series": "Local modes of v_Si–H_i(+1) across hosts", "what_changes": "the host", "about": "These values are gathered from the members' own records, and the series may have further members that aren't given here. A pair of members is compared in the methods that have both. The methods disagree on it if two put it in opposite orders, each by more than any stated margin, and it's otherwise too close to tell if one is within that margin. Signs are counted likewise. A percentage is null where the mean size is within the margin. Agreement between methods doesn't show that they're right.", "quantities": [{"quantity": "the harmonic wavenumber of the highest local vibrational mode of the defect's light atoms and their neighbours, in cm⁻¹", "methods_and_checks": ["Plane-wave PAW DFT in VASP, by finite displacements, in cells of 64 to 224 sites. Each method relaxes the defect itself, on one fixed lattice. A mode counts as local only outside the host's phonon bands, so a defect with none may still vibrate faster than one whose mode lies in a gap between them. Another method's value is for the mode that is highest in r²SCAN, though it may not be that method's own highest. It's r²SCAN's value times their ratio, which may be from a smaller cell or fewer k-points. A small v is a vacancy. For modes of H, r²SCAN passed a check against 43 measured lines, mostly stretches, in Si, Ge, III–V and II–VI compounds and oxides. Taking the anharmonic fundamental where one is given, it was 3.3% off on average and 12% at worst, and its changes between defects in one host were 15% off, with the right sign in all 61 that were over 3%. Ten of those stretches have only a harmonic value, which was 5% too high on average. With the same anharmonic shifts, HSE06 was about 4% off (mostly too high), PBEsol 6% (mostly too low) and RPBE 3%."], "members": [{"member": "SiGe, ordered as zinc blende (the real alloy is random)", "note": "In r²SCAN it lies 378% above the host's phonon bands. The light atom with the largest share is H (99%), which is nearest to Ge at 1.54 Å. A small gap between its levels may soften it.", "r²SCAN": 1987.0, "HSE06": 1998.0, "PBEsol": 1861.0, "RPBE": 1907.0}, {"member": "silicon", "note": "In r²SCAN it lies 323% above the host's phonon bands. The light atom with the largest share is H (97%), which is nearest to Si at 1.48 Å.", "r²SCAN": 2196.0, "HSE06": 2198.0, "PBEsol": 2057.0, "RPBE": 2132.0}, {"member": "α-quartz SiO₂", "note": "In r²SCAN it lies 210% above the host's phonon bands. The light atom with the largest share is H (94%), which is nearest to O at 0.96 Å. It's sensitive to the cell's size.", "r²SCAN": 3806.0, "PBEsol": 3615.0, "RPBE": 3732.0}], "agreement": {"margin": 10.0, "all methods": {"on_each_member's_sign": {"agree": 3, "disagree": 0}, "on_each_pair's_order": {"agree": 3, "disagree": 0}}, "PBEsol against r²SCAN": {"on_each_member's_sign": {"agree": 3, "disagree": 0}, "on_each_pair's_order": {"agree": 3, "disagree": 0}, "mean_difference": -152.0, "mean_absolute_difference_as_percent_of_the_mean_size": 5.7, "mean_absolute_difference_in_changes_between_members_as_percent_of_their_mean_size": 3.6}, "RPBE against r²SCAN": {"on_each_member's_sign": {"agree": 3, "disagree": 0}, "on_each_pair's_order": {"agree": 3, "disagree": 0}, "mean_difference": -72.7, "mean_absolute_difference_as_percent_of_the_mean_size": 2.7, "mean_absolute_difference_in_changes_between_members_as_percent_of_their_mean_size": 0.9}, "HSE06 against r²SCAN": {"on_each_member's_sign": {"agree": 2, "disagree": 0}, "on_each_pair's_order": {"agree": 1, "disagree": 0}, "mean_difference": 6.5, "mean_absolute_difference_as_percent_of_the_mean_size": 0.3, "mean_absolute_difference_in_changes_between_members_as_percent_of_their_mean_size": 4.3}}}]}